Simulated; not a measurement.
{"property": "local vibrational modes of a defect", "host": "bixbyite Y₂O₃", "formula": "Y2O3", "defect": "Al on a site of Y paired with Ca on a site of Y", "symbol": "Al_Y–Ca_Y", "charge": "-1", "space_group_of_the_host": "Ia-3", "series": ["Local modes of Al on a site of Y paired with another defect, in bixbyite Y₂O₃", "Local modes of Al_Y–Ca_Y in bixbyite Y₂O₃, by charge", "Local modes of Al_Y–Ca_Y(-1) across hosts"], "method": "Every value is calculated by DFT, and not measured, in the plane-wave PAW program VASP 6.6.1, and is in the meta-GGA r²SCAN unless it's under another method's name. The cell has 80 sites, on the lattice of r²SCAN in our DFT code, with one mean-value k-point, a cutoff of 500 eV and the PAW files Al, Ca_sv_GW, O_GW_new and Y_sv. Its charge has a uniform background, and its forces no correction for that. Each run began with a rough one in PBEsol, from neutral atoms, whose mismatch in charge can set off a BRMIX warning there. The form and spin that it starts from were the lowest at this charge in HSE06, in a search of many sites, shapes and spins in our DFT code, on an earlier build, in which this charge is stable for some Fermi levels. That leaves out states whose carrier spreads into the host's bands. Such a search misses a lower form in about 4% of cases. r²SCAN relaxed that start, and moved the light atom (Al#1) by ±0.02 Å along three axes. The other force constants began as the perfect supercell's in r²SCAN, with guessed springs for new bonds. Those that a local mode needs were then calculated, by further moves along it, until at least 95% of it lay along calculated moves. That analysis is by our own code. To compare methods, the screened hybrid HSE06 and the GGAs PBEsol and RPBE were each set to relax the defect in that cell, and to move one light atom there along its stiffest axis. All keep that one lattice. Each method's own would change its values. There is no dispersion term, spin–orbit coupling, temperature or zero-point expansion of the lattice.", "lab_check": "For modes of heavier atoms, r²SCAN passed a check against 45 measured lines in semiconductors, with none in an oxide. It found no mode for one. Its harmonic values of the rest were 2.0% off on average and 9% at worst, and its changes between defects in one host were 8% off, with the right sign in 269 of the 270 that were over 3%. HSE06 was about 2% off, and PBEsol and RPBE 3 to 4% too low. Over both H and heavier atoms, 45 isotope shifts were 4.6% off. Most of the measured lines were read in abstracts, reviews and tables, and no mode in a gap of the host's bands was among them.", "known_error": "In 95 defects in oxides, nitrides and other crystals with wide gaps, a cell of about twice this size changed local modes by 0.5% on average and 2.6% at most, but for one that relaxed otherwise. A 2×2×2 k-mesh changed those of about 120 defects by 0.2% on average and 3% at most. Harder PAW files at 950 eV changed 115 defects' modes by 0.5% on average and 7% at most. Moving every atom changed three defects' by at most 0.2%. A mode near a band's edge can count as local in one cell and not in another, and one can be missed if it's weakly localised, above all in a gap, or if it lies mostly on a displaced neighbour. Under 1,000 cm⁻¹ HSE06's values, which come from its forces, are now and then rough. ", "definitions": "A local mode here lies outside the perfect crystal's phonon bands (over 1% above their top, or in a gap and 2.5% clear of them), and has at least 30% of its kinetic energy on the light atoms and their neighbours. The defect's other atoms may have modes of their own, which are given apart, and only where they were calculated and lie over 2% above the bands. The point group is that of the atoms within about 3 Å of the defect, to 0.05 Å. Modes that it makes degenerate are given as one, at their mean, since the cell's shape and its k-points can split them, and can lower the point group too. Wavenumbers are harmonic unless they're called anharmonic, and are for each element's commonest isotope. Whether a mode shows in infrared absorption or Raman scattering isn't calculated. A light atom's force constants and own wavenumbers are with every other atom held, along its three principal axes, and aren't lines of a spectrum. Its quartiles are those of the wavenumbers among which its kinetic energy along that axis is shared once all atoms move. Inside the host's bands these are rough, since they rest mostly on the perfect crystal's force constants, and are no sharp lines. A small v is a vacancy.", "structure_in_r²SCAN": {"shape": "One Al lies on a 6-fold site of Y, with 4 O at 1.85 to 1.89 Å. One Ca lies on a 6-fold site of Y, with 6 O at 2.27 to 2.56 Å. Those two atoms are 3.94 Å apart.", "point_group": "C1", "atoms_Å": {"Al#1": "0.000 0.000 0.000", "O#2": "1.197 -0.952 1.040", "O#3": "1.193 0.966 -1.032", "O#4": "-0.911 1.076 1.197", "O#5": "-0.851 -1.133 -1.246", "Ca#6": "0.104 2.951 2.613"}, "largest_force_left_eV/Å": 0.006}, "electrons_in_r²SCAN": {"net_spin_μB": 0, "least_gap_within_one_spin_at_the_k_point_eV": 4.63, "energies_of_other_net_spins_above_it_unrelaxed_eV": {"2 μB": 4.72}}, "top_of_the_host's_phonon_bands_in_r²SCAN": "619 cm⁻¹, from the force constants of a perfect cell of 160 sites. Those lack the long-range field of the longest longitudinal optical waves, which may lie higher, or in a gap. Without that field a gap among the optical bands can also close, and a mode in it then isn't listed.", "local_modes": "In r²SCAN none was found about Al#1, whose motion is shared among the host's own modes, or only weakly localised.", "modes_above_the_bands_on_the_defect's_other_atoms": [{"r²SCAN_wavenumber_cm⁻¹": 649, "atom_with_the_largest_share": "O (21%), 2.8 Å from the nearest light atom, with Y at 2.16 Å, Y at 2.17 Å and Y at 2.17 Å"}, {"r²SCAN_wavenumber_cm⁻¹": 636, "atom_with_the_largest_share": "O (18%), 2.8 Å from the nearest light atom, with Y at 2.15 Å, Y at 2.17 Å and Y at 2.18 Å"}], "light_atoms_in_r²SCAN": [{"atom": "Al#1", "neighbours_Å": {"O#3": 1.849, "O#2": 1.849, "O#4": 1.849, "O#5": 1.886}, "principal_axes": [{"axis": "-0.42 0.44 0.79", "force_constant_eV/Å²": 19.6, "own_wavenumber_cm⁻¹": 444, "quartiles_cm⁻¹": [250, 460, 550]}, {"axis": "0.87 -0.05 0.49", "force_constant_eV/Å²": 16.9, "own_wavenumber_cm⁻¹": 412, "quartiles_cm⁻¹": [250, 410, 490]}, {"axis": "-0.26 -0.90 0.36", "force_constant_eV/Å²": 16.0, "own_wavenumber_cm⁻¹": 402, "quartiles_cm⁻¹": [240, 370, 510]}]}], "own_wavenumber_of_Al#1_along_its_stiffest_axis": {"by_method_cm⁻¹": {"r²SCAN": 444, "HSE06": 441, "PBEsol": 422, "RPBE": 428}, "methods'_range_as_%_of_their_mean": 5.1}, "bonds_by_method_Å": {"mean from Al#1 to O#3, O#2, O#4 and O#5": {"r²SCAN": 1.859, "HSE06": 1.861, "PBEsol": 1.877, "RPBE": 1.872}}, "host_crystal": {"primitive_cell_Å": ["5.3045 5.3045 5.3045", "5.3045 -5.3045 -5.3045", "-5.3045 5.3045 -5.3045"], "supercell_matrices": {"80 sites": [[1, 0, 1], [0, 1, 1], [-1, -1, 0]]}}, "run_times": ["r²SCAN relaxation, force constants and local modes, in VASP, in the small cell (80 atoms): 5,613 s on 16 vCPUs (AMD EPYC).", "HSE06 relaxation and displacements, in VASP, in the small cell (80 atoms): 3,137 s on 32 vCPUs (AMD EPYC).", "PBEsol relaxation and displacements, in VASP, in the small cell (80 atoms): 464 s on 16 vCPUs (Intel Xeon).", "RPBE relaxation and displacements, in VASP, in the small cell (80 atoms): 554 s on 16 vCPUs (AMD EPYC).", "r²SCAN single point at another spin, in VASP, in the small cell (80 atoms): 492 s on 16 vCPUs (AMD EPYC)."]}